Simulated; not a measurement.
{"formula": "FePd4Cu", "space_group": "Cmmm", "property": "magnetocrystalline anisotropy and orbital moments", "method": {"name": "r²SCAN with spin–orbit coupling, in the projected form, by second variation, summed by tetrahedra", "program": "dft", "known_error": "On 20 ferromagnetic metals in our tests, given their measured structures and orders, it had the measured easy direction for 16 and the anisotropy constant within a factor of two for 10, but another order can reverse its sign. r²SCAN has no unique form for spins that can tilt. On 60 random magnets with small cells, in the DFT code but with smearing, older PAW data and coarser k-meshes, the spin–orbit part in its multicollinear form, which we trust less, differed from the projected form's by a median of 21%, and had the other sign for 6. In the projected form, second variation came within 10% of self-consistent runs for 56 of the 58 of those that had both."}, "notes": ["The anisotropy field is 2K/M, the magnetic hardness is √(K/μ₀M²), and the bound on the energy product is for a coercivity as large as that field.", "The anisotropy is for 0 K, and includes the dipolar energy. We haven't tested the orbital moments against measurements.", "An element's sites are numbered as they come in the structure.", "The remaining notes are on the crystal's structure and ground state.", "r²SCAN can give a metal moments that are too large, or that the real one lacks, and can choose the wrong order."], "values": {"anisotropy_constant_MJ_per_m3": 0.19, "anisotropy_energy_meV_per_magnetic_atom": 0.1, "easy_axis": "a", "hard_axis": "b", "direction_is_clear_of_the_k_point_error": true, "anisotropy_field_T": 0.77, "magnetic_hardness_parameter": 0.78, "bound_on_the_energy_product_kJ_per_m3": 79, "spin_magnetisation_T": 0.63, "orbital_moments_μB": {"spins along a": {"Fe": 0.058, "Pd1": 0.029, "Pd2": 0.028, "Cu": 0.007}, "spins along c": {"Fe": 0.056, "Pd1": 0.026, "Pd2": 0.03, "Cu": 0.005}}}, "structure": {"cell": {"a": 3.944, "b": 10.829, "c": 3.933}, "sites": [["Fe", "2a", 0, 0, 0], ["Pd", "4i", 0, 0.3439, 0], ["Pd", "4j", 0, 0.1575, 0.5], ["Cu", "2c", 0.5, 0, 0.5]], "relaxed_in": "r²SCAN", "starting_structure": "a guess, made by putting other elements into another crystal's structure, and relaxing or resizing it with learned potentials"}, "ground_state": {"method": "r²SCAN", "program": "dft", "energy_above_hull_meV_per_atom": 0, "magnetic_order": "ferromagnetic"}, "notes_on_the_results": {"notes": ["Spin–orbit coupling is added to the collinear state by second variation. In r²SCAN the spin moments within atomic spheres are Fe 3.53, Pd1 0.26, Pd2 0.27, Cu 0.07 μB.", "The easiest direction is a. Spins along c cost 0.101 meV per magnetic atom more, and along b, the hardest, 0.517. The barrier between the first two is K = 0.193 MJ/m³, to within about 0.040 from the k-points and how they are summed.", "In meV per magnetic atom, the energy along c less that along a is made of +0.110 from spin–orbit coupling in second variation with smearing, −0.009 from removing the smearing and +0.000 from the dipolar fields between the atoms (without a sample's shape). Half the change in each element's spin–orbit energy is Fe +0.042, Pd +0.076, Cu −0.012. That splits what two elements cause together equally between them, and would add up to the first part if second order were exact.", "Orbital moments are means over a site's atoms, projected on orthogonalised (Löwdin) atomic orbitals, in second variation, and positive where parallel to the atom's spin.", "The dipolar part is summed over the spin density of the run without spin–orbit coupling. It leaves out each atom's field on itself, taking an atom to be all the points that lie nearest to it.", "In its projected form, r²SCAN sees the spin density only along the direction that is being tested, so a tilt of the spins away from that direction has no exchange field.", "The finest k-mesh has 4,800 points. The directions' energies are summed on it by tetrahedra, which have no smearing but converge more slowly with the k-mesh. The density, the spin and orbital moments and the elements' shares have a Gaussian smearing of 0.1 eV. The PAW data and the cutoff, of 561 eV, are the defaults of the DFT code."]}, "run_times": {"this_property": ["r²SCAN single point (6 atoms, 600 k-points, spin-polarised): 29 s on 4 vCPUs (Intel Xeon).", "NumPy and SciPy, dipolar sum over the spin density: 3 s on 4 vCPUs (Intel Xeon).", "r²SCAN single point with force-theorem magnetic anisotropy, continued from the converged state (6 atoms, 600 k-points, 4,800-point k-mesh for the non-self-consistent bands, spin-polarised): 3.1 min on 4 vCPUs (Intel Xeon).", "Together these used 15 vCPU-minutes."]}}